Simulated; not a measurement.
{"reaction": "SiH2I2 + SiCl4 → SiHClI2 + SiHCl3", "what": "Exchange of ligands in the gas: H on Si changes places with Cl on the Si of SiCl4.", "about": "One reaction of two uncharged molecules in the gas. The first is a precursor for atomic layer or chemical vapour deposition, a fragment of one or the product of its earlier exchanges, and the other a co-reactant, etchant, by-product or radical that it may meet. Such reactions run where doses overlap, and are only analogues of those on a surface. The reaction was listed by rule, so the same pair may react faster in another way, and its molecules may never have been made. Each is taken as a monomer, though some, such as BH3 and many of Al's, dimerise. Formulas show which atoms are joined, and no multiple bonds.", "method": {"program": "PySCF 2.15.1, in Gaussian basis sets with density fitting. Elements beyond Kr have scalar-relativistic core potentials, and lighter ones no relativity.", "search": "The learned potential OrbMol-v2 searched each molecule's shapes, conformers and spins. It sought the path from random guesses with the bonds half made, and by drawing the free molecules together, and followed each saddle down on both sides. Isomers of one complex are taken to interconvert freely.", "structures": "The lowest few forms of each molecule and the lowest path's saddles were relaxed in ωB97X-D3(BJ), in def2-TZVP with def2-SVP on C and H. So were that path's intermediates, and the reactants' complex and the deepest one where the potential binds them by over 34 kJ/mol, in one whole spin. That functional also gave the harmonic vibrations (by finite differences), the dipoles, the Mayer bond orders and the Hirshfeld charges, whose free atoms are spherical, spin-restricted Hartree–Fock ones.", "energies": "Single points on those structures in def2-TZVPD, with no counterpoise correction. ωB97M-V is the main method, and each molecule has the spin that is lowest in it. Open shells are unrestricted, and so is a singlet saddle, pair's complex or molecule with a partly filled d shell, where ωB97X-D3(BJ) finds that lower. Those states were tested for stability only in that functional, from which the others start. The d⁰ molecules of Cr, Ru and Os were tested too, unless a doubt says otherwise, but are taken as open shells only where all four functionals prefer that by 8 kJ/mol or more, since exact exchange favours it. Other singlet molecules are restricted and untested. r²SCAN has no exact exchange, and usually puts barriers too low. Spin–orbit coupling is left out, but for the levels of free O, OH and halogen atoms, which are from separate first-order PBE0 runs in our DFT code.", "CCSD(T)": "On restricted Hartree–Fock orbitals with a frozen core, in def2-TZVPP, plus MP2's change on going to def2-QZVPP. It isn't extrapolated to a complete basis. Transition metals' outer s and p shells, and the d shells of Ga to Br and In to I, are correlated in these valence bases with no counterpoise correction, which overbinds their saddles and complexes (by up to 26 kJ/mol, or 39%, in a few tests in MP2).", "thermal_terms": "Ideal gases at 1 bar, of rigid rotors with unscaled harmonic vibrations, each in one conformer. The entropy of modes under about 100 cm⁻¹ is damped by Grimme's formula. All the methods share these terms.", "rates": "Transition-state theory from the free reactants over each saddle, with Eckart's tunnelling. That is in series with their meeting, as hard spheres 5 Å across, and with the products' parting, by detailed balance with such a meeting (or for a single product, with its falling apart at kT/h). They're forward rates, in the limit of high pressure, with any complex in a steady state. An error of 10 kJ/mol changes one eightfold at 300 °C. The shared entropies' error can be tenfold too, and isn't in the spread."}, "known_errors": ["Against measurements on small molecules, ωB97M-V missed three of our five marks. Its reaction enthalpies are off by 7 kJ/mol on average (8%) in 27 cases with no transition metal, which passed, and by 20 (24%) in 14 with one, which missed. Its 16 rates of abstraction are off threefold on average, which passed. Its 12 other rates are off twentyfold, and their changes between like cases by 106%, which missed. The worst are its only two of transition metals: Ti(NMe2)4 with NH3 is ten million times too slow, for no known reason, and Fe(CO)4 with H2, which changes spin, 20,000 times too fast. Its 20 activation energies are off by 7 kJ/mol (42%), which missed. In that order CCSD(T), which lacks that Ti case, is off by 6%, 16%, elevenfold, eightfold and 21%. Four more cases have no calculated rate. Nearly all the rates are of silanes and germanes, and none is of Mo, W, Ru, Rh or Ir, nor of an exchange between centres, a silylation, an addition to an oxo or a transfer of O.", "In 47 random cases with a rate, most of them small, a separate search from other random starts gave one over ten times higher in 1 (2%), by 300,000 times, and over ten times lower in 2.", "DFT refines only the potential's lowest saddle for a stage, unless that fails. "], "molecules": {"SiH2I2": {"spin": "singlet", "reacting_bonds": ["Si–H 1.48 Å, order 0.94"], "charges_e": ["Si +0.24"], "dipole_D": 0.84, "symmetry_number": 2}, "SiCl4": {"spin": "singlet", "reacting_bonds": ["Si–Cl 2.02 Å, order 1.25"], "charges_e": ["Si +0.34"], "dipole_D": 0.01, "symmetry_number": 12}, "SiHClI2": {"spin": "singlet", "reacting_bonds": ["Si–Cl 2.03 Å, order 1.21"], "charges_e": ["Si +0.25"], "dipole_D": 0.63, "symmetry_number": 1}, "SiHCl3": {"spin": "singlet", "reacting_bonds": ["Si–H 1.47 Å, order 0.94"], "charges_e": ["Si +0.35"], "dipole_D": 0.83, "symmetry_number": 3}}, "reaction_enthalpy_at_298_K_kJ_mol": {"ωB97M-V": -0.6, "PW6B95-D3(BJ)": -2.3, "PBE0-D3(BJ)": -1.4, "r²SCAN-D4": -0.6, "CCSD(T)": -1.6, "range": "1.7 kJ/mol, of values near zero", "signs": "too near zero to tell"}, "of_which_zero_point_kJ_mol": 1.3, "reaction_entropy_at_298_K_J_mol_K": 19.2, "ωB97M-V_reaction_free_energy_at_1_bar_kJ_mol": {"100 °C": -7.6, "200 °C": -9.4, "300 °C": -11.2, "400 °C": -12.9}, "paths": [{"whole_spin": "singlet", "tries": 192, "path": "The lowest found. A lower one may exist.", "stages": [{"saddle_between": "the reactants' complex and the products' complex, by descents in DFT", "imaginary_mode_cm-1": "135i", "enthalpy_over_the_free_reactants_at_298_K_kJ_mol": {"ωB97M-V": 180.4, "PW6B95-D3(BJ)": 162.3, "PBE0-D3(BJ)": 157.9, "r²SCAN-D4": 166.3, "CCSD(T)": 183.9, "range": "26.0 kJ/mol, 15% of their mean size", "signs": "agree"}, "of_which_zero_point_kJ_mol": 4.2, "entropy_at_298_K_J_mol_K": -173.1, "parting": ["Si–H 1.71 Å, order 0.39", "Si–Cl 2.28 Å, order 0.68"], "forming": ["Si–Cl 2.23 Å, order 0.74", "Si–H 1.61 Å, order 0.53"], "other_bonds_between_the_two": ["Si–Si 2.98 Å, order 0.13"], "charge_on_the_first_reactants_atoms_e": -0.02, "structure_Å": "I 0.00 0.00 0.00; Si 0.12 0.47 -2.36; H -1.58 0.67 -2.28; H 1.48 0.01 -2.68; I 0.19 2.76 -3.10; Cl -3.31 1.62 -3.89; Si -2.70 -0.15 -3.09; Cl -3.46 -0.73 -1.29; Cl -0.72 -1.05 -3.77; Cl -3.69 -1.47 -4.34"}]}], "rates": {"°C": [100, 200, 300, 400], "log10_rate_constant_cm3_per_molecule_and_s": {"ωB97M-V": [-40.9, -35.5, -32.0, -29.5], "PW6B95-D3(BJ)": [-38.3, -33.5, -30.3, -28.1], "PBE0-D3(BJ)": [-37.7, -33.0, -29.9, -27.8], "r²SCAN-D4": [-38.9, -33.9, -30.7, -28.4], "CCSD(T)": [-41.3, -35.9, -32.3, -29.8], "range": [3.6, 2.9, 2.4, 2.0]}, "ωB97M-V_log10_chance_per_collision": [-31.2, -25.9, -22.4, -20.0], "ωB97M-V_limited_at_300_°C_by": "a saddle", "ωB97M-V_tunnelling_factor_at_the_highest_saddle": [1.0, 1.0, 1.0, 1.0]}, "run_times": ["search over shapes, conformers and spins, with the learned potential OrbMol-v2, 4 runs (5 atoms): 10 to 21 s each on 4 vCPUs (AMD EPYC, Intel Xeon).", "ωB97X-D3(BJ) relaxations and vibrations, and single points in four functionals, in PySCF (5 atoms): 118 s on 4 vCPUs (AMD EPYC).", "ωB97X-D3(BJ) relaxations and vibrations, and single points in four functionals, in PySCF, 3 runs (5 atoms): 83 to 156 s each on 8 vCPUs (AMD EPYC, Intel Xeon).", "search for a reaction's path, with the learned potential OrbMol-v2, 2 runs (10 atoms): 179 to 340 s each on 16 vCPUs (AMD EPYC, Intel Xeon).", "ωB97X-D3(BJ) saddle search and vibrations, and single points in four functionals, in PySCF (10 atoms): 2,521 s on 16 vCPUs (AMD EPYC).", "CCSD(T) in a triple-zeta basis, and MP2 in that and a quadruple-zeta one, in PySCF (10 atoms): 2,220 s on 32 vCPUs (AMD EPYC).", "CCSD(T) in a triple-zeta basis, and MP2 in that and a quadruple-zeta one, in PySCF, 3 runs (5 atoms): 122 to 281 s each on 8 vCPUs (AMD EPYC).", "CCSD(T) in a triple-zeta basis, and MP2 in that and a quadruple-zeta one, in PySCF (5 atoms): 143 s on 4 vCPUs (AMD EPYC)."]}